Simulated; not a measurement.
{"material": "Fm-3m Ni(100) on P4/nmm PrSF(001)", "family": "metals on semiconductors and insulators", "design": {"substrate": "PrSF", "film": "Ni", "fit": 1}, "method": "One abrupt interface between two stoichiometric slabs in vacuum, at 0 K, with the film strained to the substrate. Indices are on the axes of each space group's standard setting. Each crystal was relaxed beforehand in r²SCAN+rVV10 in VASP. The learned potential PET-MAD ranked its faces and endings, and with D3 chose the arrangement, and but for magnetic metals and some other magnets set the film's thinning and inner displacements and each slab's far face, which DFT holds as they are. r²SCAN+rVV10 in our DFT code (PAW, 480 eV, dipole correction) relaxed up to 6 Å on each side of the interface, and the same atoms of each slab alone, for up to three pairs of endings. The values are those of the pair with the highest work of separation less the cost of its two cuts, which is the potential's less what the bare slabs gain in DFT. Band edges are those of the unstrained bulk crystals in HSE06, plus any spin–orbit shift from r²SCAN in VASP, lined up by the atoms' potentials in each slab's middle, and followed to the interface along any field there.", "check_against_measurements": {"summary": "The barriers were compared with published measurements on 249 pairs, whatever face was measured and with a pair's two barriers related by its measured gap, and were 0.45 eV off for electrons and 0.53 for holes (root mean square), with the largest misses on wide gaps. Their differences between two substrates under one metal beat predicting none, though for electrons only narrowly without the gaps of over 5 eV, but those between two metals on one substrate didn't: they were 0.44 eV off against 0.38, though 70% of those measured at 0.2 eV or more had the right sign. The works were compared with those of 62 pairs, mostly from liquid drops on ceramics or glass and then raised by 28% (the median by which the solid metals' calculated surface energies exceed their liquids' measured surface tensions), and were 0.76 J/m² too high on average, most of all on nitrides, SiC and diamond, and their differences were worse than predicting none (1.04 against 0.54 J/m²). The dipole is unchecked. Where two metals' barriers were calculated to differ by 0.65 eV or more, the measured difference was typically a third of that, so a ranking of metals is the calculation's, and may not hold in real contacts. The 25 electron barriers that were calculated at 0.6 eV or less, with 1.5 eV or more for holes, were 0.5 eV too low on average. About a fifth of the library was added after this comparison: most of its magnets, ordered alloys and semimetals, every crystal of over 24 atoms, and those with Pr, Nd or a noble gas. Eleven electron barriers with those metals, seven of them Cr's, were then 0.77 eV off, or 0.43 without Cr on BN, which was 2.2 eV too low. Three more were stopped unfinished.", "properties": {"electron barrier": {"bar": "missed, with an error in a change of substrate of 0.63 eV, against a bar of 0.40 and 1.31 for predicting no change", "least_change_taken_as_resolved": "0.65 eV"}, "hole barrier": {"bar": "missed, with an error in a change of substrate of 0.80 eV, against a bar of 0.40 and 1.71 for predicting no change", "least_change_taken_as_resolved": "0.8 eV"}}, "failed": {"a barrier's change between two metals on one substrate": "an error of 0.44 eV, against a bar of 0.40 and 0.38 for predicting no change", "work of separation": "an error in a change of 1.04 J/m², against a bar of 0.45 and 0.54 for predicting no change"}}, "known_limit": "Against measurements of liquid metals on crystals with a gap, this method's works of separation did worse than predicting no change. They are those of ideal, clean faces, and can be many times the measured ones, above all on diamond, SiC and nitrides.", "warnings": ["The 4f electrons of Pr are held in the core, as for a trivalent atom, by pslibrary's PAW files with an added f projector that was set by agreement with VASP.", "In real PrSF, 4f levels can lie inside this gap, which may then be narrower, and neither code has them.", "Nothing tests how far the two crystals would react in time, or whether this interface could be grown. Other faces, endings or oxygen contents can give very different values."], "caution": "Some of these results are doubtful; see the notes after them.", "substrate": {"formula": "PrSF", "space_group": "P4/nmm", "lattice_lengths_A": [3.972, 3.972, 6.928], "face": "(001)", "cells_in_the_ending": 1, "outer_planes_before_relaxing": "S, Pr at 0.8 Å, F₂ at 2.4 Å", "on_the_relaxed_bare_face": "each element's outermost atom lies at a depth of 0.0 Å for S, 0.9 Å for Pr and 2.5 Å for F", "hse06_gap_eV": 2.08, "r2scan_rvv10_gap_without_spin_orbit_coupling_eV": 1.63, "spin_orbit_coupling_included": true, "bare_ionisation_energy_eV": 6.92, "bare_electron_affinity_eV": 4.85}, "film": {"formula": "Ni", "space_group": "Fm-3m", "lattice_lengths_A": [3.469, 3.469, 3.469], "face": "(100)", "cells_in_the_ending": 1, "outer_planes_before_relaxing": "Ni, Ni at 1.7 Å", "note": "The lattice lengths are the unstrained crystal's, and the bare levels the strained film's.", "bare_work_function_eV": 5.0}, "fit": "5 cells of Ni(100) on 2 of PrSF(001), with [031] along [110], in 31.6 Å² and 71 atoms; the film is strained by +2.4% and +2.4% in the plane and −2.6% along its normal", "values": {"electron_barrier_eV": -0.04, "hole_barrier_eV": 2.11, "work_of_separation_J_per_m2": 2.12, "shortest_distance_across_A": 2.23, "interface_dipole_eV": 0.19}, "standard_errors": {"electron_barrier_eV": 0.2, "hole_barrier_eV": 0.2, "interface_dipole_eV": 0.2}, "definitions": {"electron_barrier_eV": "The substrate's conduction edge less the Fermi level.", "hole_barrier_eV": "The Fermi level less the substrate's valence edge.", "work_of_separation_J_per_m2": "The energy to part the interface into two relaxed slabs, with the film still strained.", "shortest_distance_across_A": "The shortest distance between an atom of the substrate and one of the film.", "interface_dipole_eV": "How far joining raises the film's levels against the substrate's, from where a common vacuum level puts them.", "standard_errors": "Rough allowances for tied endings, a field in a slab, charge in r²SCAN's bands or a semimetal's gap on the k-mesh. They aren't statistical, and leave out the method's own error."}, "search": ["the learned potential PET-MAD, with D3's dispersion, relaxed 32 placings, and has a work of separation of 2.40 J/m² for this one", "PrSF ends, before relaxing and in one cell of its face, in S, Pr at 0.8 Å, F₂ at 2.4 Å", "the potential has no spin, and was given La in place of Pr", "in the search, ferromagnetic Ni kept its bulk's structure throughout"], "other_endings": [], "bonding": "shortest distance across 2.23 Å (Ni–S, the film's atom first); contacts within 1.17 times their covalent radii and 0.7 Å of both atoms' shortest: Ni–S 12.7 per nm² at 2.23 Å, Ni–Pr 3.2 per nm² at 2.91 Å", "structure": {"cell_A": [[3.972, 3.972, 0.0], [-3.972, 3.972, 0.0], [0.0, 0.0, 44.8]], "symbols": "S Pr F F Pr S S Pr F F Pr S S Pr F F Pr S S Pr F F Pr S S Pr F F Pr S S Pr F F Pr S Ni Ni Ni Ni Ni Ni Ni Ni Ni Ni Ni Ni Ni Ni Ni Ni Ni Ni Ni Ni Ni Ni Ni Ni Ni Ni Ni Ni Ni Ni Ni Ni Ni Ni Ni", "substrate_atoms": 36, "positions_from_the_learned_potential_A": [[-1.98, 3.97, 6.9], [0.01, 1.98, 7.83], [-3.97, 3.97, 9.47], [-1.98, 5.95, 9.47], [-1.99, 3.97, 11.1], [0.0, 1.99, 11.97], [-1.99, 3.97, 14.04], [0.0, 1.99, 14.89], [0.0, 0.0, 16.47], [1.99, 1.99, 16.47], [-1.99, 3.97, 18.05], [0.0, 1.99, 18.9], [-1.99, 3.97, 20.97], [0.0, 1.98, 21.81], [3.97, 3.98, 23.48], [-1.98, 5.96, 23.48], [-1.99, 3.97, 25.05], [0.0, 1.99, 25.99], [1.99, 3.97, 6.9], [0.01, 5.95, 7.83], [0.01, 3.97, 9.47], [1.99, 5.95, 9.47], [1.99, 3.97, 11.1], [0.0, 5.96, 11.97], [1.99, 3.97, 14.04], [0.0, 5.96, 14.89], [0.0, 3.97, 16.47], [-1.99, 1.99, 16.47], [1.99, 3.97, 18.05], [0.0, 5.96, 18.9], [1.99, 3.97, 20.97], [0.0, 5.96, 21.81], [0.01, 3.96, 23.48], [1.98, 5.95, 23.48], [1.99, 3.97, 25.08], [0.0, 5.96, 25.99], [-1.19, 6.35, 37.9], [-0.4, 4.77, 36.21], [-1.19, 6.35, 34.52], [-0.4, 4.77, 32.84], [-1.19, 6.35, 31.15], [-0.4, 4.77, 29.46], [-1.19, 6.35, 27.77], [1.19, 5.56, 37.9], [1.99, 3.97, 36.21], [1.19, 5.56, 34.52], [1.99, 3.97, 32.84], [1.19, 5.56, 31.15], [1.99, 3.97, 29.46], [1.19, 5.56, 27.77], [-1.99, 3.97, 37.9], [-1.19, 2.38, 36.21], [-1.99, 3.97, 34.52], [-1.19, 2.38, 32.84], [-1.99, 3.97, 31.15], [-1.19, 2.38, 29.46], [-1.99, 3.97, 27.77], [0.4, 3.18, 37.9], [1.19, 1.59, 36.21], [0.4, 3.18, 34.52], [1.19, 1.59, 32.84], [0.4, 3.18, 31.15], [1.19, 1.59, 29.46], [0.4, 3.18, 27.77], [-0.4, 0.79, 37.9], [0.4, 7.15, 36.21], [-0.4, 0.79, 34.52], [0.4, 7.15, 32.84], [-0.4, 0.79, 31.15], [0.4, 7.15, 29.46], [-0.4, 0.79, 27.77]], "relaxed_positions_A": [[-1.98, 3.97, 6.9], [0.01, 1.98, 7.83], [-3.97, 3.97, 9.47], [-1.98, 5.95, 9.47], [-1.99, 3.97, 11.1], [0.0, 1.99, 11.97], [-1.99, 3.97, 14.04], [0.0, 1.99, 14.89], [0.0, 0.0, 16.47], [1.99, 1.99, 16.47], [-1.99, 3.97, 18.05], [0.0, 1.99, 18.9], [-1.99, 3.97, 20.97], [0.0, 1.99, 21.83], [3.97, 3.99, 23.44], [-1.96, 5.96, 23.44], [-1.99, 3.97, 25.03], [-0.0, 1.99, 25.92], [1.99, 3.97, 6.9], [0.01, 5.95, 7.83], [0.01, 3.97, 9.47], [1.99, 5.95, 9.47], [1.99, 3.97, 11.1], [0.0, 5.96, 11.97], [1.99, 3.97, 14.04], [0.0, 5.96, 14.89], [0.0, 3.97, 16.47], [-1.99, 1.99, 16.47], [1.99, 3.97, 18.05], [0.0, 5.96, 18.9], [1.99, 3.97, 20.97], [0.0, 5.96, 21.83], [0.0, 3.95, 23.44], [1.96, 5.96, 23.44], [1.99, 3.97, 25.03], [-0.0, 5.96, 25.92], [-1.19, 6.36, 37.88], [-0.4, 4.77, 36.19], [-1.19, 6.36, 34.5], [-0.4, 4.77, 32.81], [-1.19, 6.36, 31.13], [-0.37, 4.76, 29.45], [-1.24, 6.34, 27.74], [1.19, 5.56, 37.88], [1.98, 3.97, 36.19], [1.19, 5.56, 34.5], [1.98, 3.97, 32.81], [1.19, 5.56, 31.13], [1.98, 3.97, 29.42], [1.24, 5.57, 27.74], [-1.99, 3.97, 37.88], [-1.19, 2.38, 36.19], [-1.99, 3.97, 34.5], [-1.19, 2.38, 32.81], [-1.99, 3.97, 31.11], [-1.2, 2.35, 29.45], [-1.99, 3.97, 27.93], [0.4, 3.18, 37.88], [1.19, 1.59, 36.19], [0.4, 3.18, 34.5], [1.19, 1.59, 32.81], [0.4, 3.17, 31.13], [1.2, 1.62, 29.45], [0.38, 3.22, 27.74], [-0.4, 0.79, 37.88], [0.4, 7.15, 36.19], [-0.4, 0.79, 34.5], [0.4, 7.15, 32.81], [-0.4, 0.8, 31.13], [0.37, 7.15, 29.45], [-0.38, 0.75, 27.74]], "largest_force_eV_per_A": 0.03}, "notes_on_the_results": {"warnings": ["The Fermi level has reached r²SCAN's own conduction band, whose carriers hold it back, so the barriers are less sure. The edges are read just behind the relaxed atoms.", "A negative barrier's size isn't reliable, since the edges were corrected after the charge had settled, and the k-mesh misses the band's extremum. It means that there is little or no barrier, and that the other is about the gap."]}, "run_times": ["structure search with the learned potential PET-MAD and D3 (71 atoms): 167 s on 16 vCPUs (AMD EPYC).", "r²SCAN+rVV10 potentials and edges of a bulk crystal in our DFT code (6 atoms): 6 s on 16 vCPUs (Intel Xeon).", "HSE06 band edges of a bulk crystal in our DFT code (6 atoms): 21 s on 16 vCPUs (Intel Xeon).", "r²SCAN+rVV10 relaxation of a slab in our DFT code, 3 runs (35 to 71 atoms): 61 to 584 s each on 16 vCPUs (Intel Xeon).", "r²SCAN+rVV10 single point of a slab in our DFT code, 3 runs (35 to 71 atoms): 38 to 434 s each on 16 vCPUs (Intel Xeon)."]}